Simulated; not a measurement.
{"material": "Fm-3m CoSi₂(111) on P-4m2 AlInP₂(112) [zincblende (110)]", "family": "metals on semiconductors and insulators", "design": {"substrate": "AlInP2", "film": "CoSi2", "fit": 1}, "method": "One abrupt interface between two stoichiometric slabs in vacuum, at 0 K, with the film strained to the substrate. Indices are on the axes of each space group's standard setting. Each crystal was relaxed beforehand in r²SCAN+rVV10 in VASP. The learned potential PET-MAD ranked its faces and endings, and with D3 chose the arrangement, and but for magnetic metals and some other magnets set the film's thinning and inner displacements and each slab's far face, which DFT holds as they are. r²SCAN+rVV10 in our DFT code (PAW, 480 eV, dipole correction) relaxed up to 6 Å on each side of the interface, and the same atoms of each slab alone, for up to three pairs of endings. The values are those of the pair with the highest work of separation less the cost of its two cuts, which is the potential's less what the bare slabs gain in DFT. Band edges are those of the unstrained bulk crystals in HSE06, plus any spin–orbit shift from r²SCAN in VASP, lined up by the atoms' potentials in each slab's middle, and followed to the interface along any field there.", "check_against_measurements": {"summary": "The barriers were compared with published measurements on 249 pairs, whatever face was measured and with a pair's two barriers related by its measured gap, and were 0.45 eV off for electrons and 0.53 for holes (root mean square), with the largest misses on wide gaps. Their differences between two substrates under one metal beat predicting none, though for electrons only narrowly without the gaps of over 5 eV, but those between two metals on one substrate didn't: they were 0.44 eV off against 0.38, though 70% of those measured at 0.2 eV or more had the right sign. The works were compared with those of 62 pairs, mostly from liquid drops on ceramics or glass and then raised by 28% (the median by which the solid metals' calculated surface energies exceed their liquids' measured surface tensions), and were 0.76 J/m² too high on average, most of all on nitrides, SiC and diamond, and their differences were worse than predicting none (1.04 against 0.54 J/m²). The dipole is unchecked. Where two metals' barriers were calculated to differ by 0.65 eV or more, the measured difference was typically a third of that, so a ranking of metals is the calculation's, and may not hold in real contacts. The 25 electron barriers that were calculated at 0.6 eV or less, with 1.5 eV or more for holes, were 0.5 eV too low on average. About a fifth of the library was added after this comparison: most of its magnets, ordered alloys and semimetals, every crystal of over 24 atoms, and those with Pr, Nd or a noble gas. Eleven electron barriers with those metals, seven of them Cr's, were then 0.77 eV off, or 0.43 without Cr on BN, which was 2.2 eV too low. Three more were stopped unfinished.", "properties": {"electron barrier": {"bar": "missed, with an error in a change of substrate of 0.63 eV, against a bar of 0.40 and 1.31 for predicting no change", "least_change_taken_as_resolved": "0.65 eV"}, "hole barrier": {"bar": "missed, with an error in a change of substrate of 0.80 eV, against a bar of 0.40 and 1.71 for predicting no change", "least_change_taken_as_resolved": "0.8 eV"}}, "failed": {"a barrier's change between two metals on one substrate": "an error of 0.44 eV, against a bar of 0.40 and 0.38 for predicting no change", "work of separation": "an error in a change of 1.04 J/m², against a bar of 0.45 and 0.54 for predicting no change"}}, "known_limit": "Against measurements of liquid metals on crystals with a gap, this method's works of separation did worse than predicting no change. They are those of ideal, clean faces, and can be many times the measured ones, above all on diamond, SiC and nitrides.", "warnings": ["AlInP₂ is a small ordered cell, which stands for a crystal whose mixed atoms are usually disordered. Its gap and band edges may differ from a random one's by a few tenths of an eV.", "Nothing tests how far the two crystals would react in time, or whether this interface could be grown. Other faces, endings or oxygen contents can give very different values."], "substrate": {"formula": "AlInP2", "space_group": "P-4m2", "lattice_lengths_A": [4.0, 4.0, 5.688], "face": "(112)", "cells_in_the_ending": 1, "outer_planes_before_relaxing": "AlInP₂, AlInP₂ at 2.1 Å", "on_the_relaxed_bare_face": "each element's outermost atom lies at a depth of 0.0 Å for P, 0.7 Å for In and 0.8 Å for Al", "hse06_gap_eV": 2.19, "r2scan_rvv10_gap_without_spin_orbit_coupling_eV": 1.84, "spin_orbit_coupling_included": true, "bare_ionisation_energy_eV": 5.84, "bare_electron_affinity_eV": 3.65}, "film": {"formula": "CoSi2", "space_group": "Fm-3m", "lattice_lengths_A": [5.308, 5.308, 5.308], "face": "(111)", "cells_in_the_ending": 1, "outer_planes_before_relaxing": "Si, Co at 0.8 Å, Si at 1.5 Å", "on_the_relaxed_bare_face": "each element's outermost atom lies at a depth of 0.0 Å for Si and 0.6 Å for Co", "note": "The lattice lengths are the unstrained crystal's, and the bare levels the strained film's.", "bare_work_function_eV": 5.21}, "fit": "11 cells of CoSi₂(111) on 3 of AlInP₂(112), with [2-31] along [20-1], in 136.1 Å² and 240 atoms; the film is strained by +3.9% and −2.3% in the plane and −0.1% along its normal", "values": {"electron_barrier_eV": 0.71, "hole_barrier_eV": 1.48, "work_of_separation_J_per_m2": 1.65, "shortest_distance_across_A": 2.27, "interface_dipole_eV": 0.85}, "standard_errors": {}, "definitions": {"electron_barrier_eV": "The substrate's conduction edge less the Fermi level.", "hole_barrier_eV": "The Fermi level less the substrate's valence edge.", "work_of_separation_J_per_m2": "The energy to part the interface into two relaxed slabs, with the film still strained.", "shortest_distance_across_A": "The shortest distance between an atom of the substrate and one of the film.", "interface_dipole_eV": "How far joining raises the film's levels against the substrate's, from where a common vacuum level puts them."}, "search": ["the learned potential PET-MAD, with D3's dispersion, relaxed 32 placings, and has a work of separation of 1.57 J/m² for this one", "AlInP₂ ends, before relaxing and in one cell of its face, in AlInP₂, AlInP₂ at 2.1 Å", "CoSi₂ ends, before relaxing and in one cell of its face, in Si, Co at 0.8 Å, Si at 1.5 Å", "AlInP₂'s indices are on its ordered cell's axes, and its (112) is the (110) face of its parent zincblende"], "other_endings": [], "bonding": "shortest distance across 2.27 Å (Si–P, the film's atom first); contacts within 1.17 times their covalent radii and 0.7 Å of both atoms' shortest: Si–P 4.4 per nm² at 2.27–2.45 Å, Co–P 3.7 per nm² at 2.29–2.57 Å, Co–Al 2.2 per nm² at 2.41–2.67 Å, Si–Al 1.5 per nm² at 2.45–2.60 Å, Si–In 2.9 per nm² at 2.60–2.84 Å, Co–In 2.2 per nm² at 2.65–2.85 Å", "structure": {"cell_A": [[5.656, 8.022, 0.0], [-11.313, 8.022, 0.0], [0.0, 0.0, 43.2]], "symbols": "P In Al P P In Al P P In Al P P In Al P P In Al P P In Al P P In Al P P In Al P P In Al P P In Al P P In Al P P In Al P P In Al P P In Al P P In Al P P In Al P P In Al P P In Al P P In Al P P In Al P P In Al P P In Al P P In Al P P In Al P P In Al P P In Al P P In Al P Si Co Si Si Co Si Si Co Si Si Co Si Si Co Si Si Co Si Si Co Si Si Co Si Si Co Si Si Co Si Si Co Si Si Co Si Si Co Si Si Co Si Si Co Si Si Co Si Si Co Si Si Co Si Si Co Si Si Co Si Si Co Si Si Co Si Si Co Si Si Co Si Si Co Si Si Co Si Si Co Si Si Co Si Si Co Si Si Co Si Si Co Si Si Co Si Si Co Si Si Co Si Si Co Si Si Co Si Si Co Si Si Co Si Si Co Si Si Co Si Si Co Si Si Co Si Si Co Si Si Co Si", "substrate_atoms": 108, "positions_from_the_learned_potential_A": [[-7.13, 5.84, 7.33], [5.26, 7.99, 8.01], [-0.42, 11.93, 8.05], [-1.68, 10.06, 7.49], [-4.26, 11.87, 9.53], [-2.83, 13.96, 9.5], [-2.84, 9.97, 9.55], [-4.23, 8.04, 9.72], [-1.43, 9.88, 11.5], [-5.68, 11.98, 11.65], [-5.67, 15.98, 11.64], [-7.11, 6.05, 11.67], [-9.9, 7.88, 13.53], [-2.83, 9.97, 13.62], [-2.83, 13.98, 13.62], [-4.24, 12.07, 13.71], [-7.07, 5.88, 15.53], [-5.66, 16.0, 15.62], [-5.66, 11.99, 15.62], [-1.41, 10.07, 15.71], [-4.24, 11.91, 17.54], [-2.83, 14.0, 17.63], [-2.83, 9.99, 17.63], [-4.24, 8.08, 17.72], [-1.39, 9.9, 19.54], [-5.71, 12.02, 19.57], [5.63, 8.02, 19.59], [-7.05, 6.03, 19.69], [-9.83, 7.94, 21.41], [-2.98, 9.94, 21.48], [-2.91, 13.97, 21.51], [-4.29, 12.08, 21.63], [-7.1, 5.77, 23.29], [-5.56, 7.76, 23.55], [-5.58, 12.11, 23.62], [-1.84, 9.97, 23.74], [-7.13, 13.87, 7.33], [-0.39, 7.99, 8.01], [-6.08, 11.93, 8.05], [-7.33, 10.06, 7.49], [1.39, 3.85, 9.53], [2.83, 5.94, 9.5], [-8.5, 9.97, 9.55], [-9.89, 8.04, 9.72], [-7.09, 9.88, 11.5], [-0.03, 3.96, 11.65], [-0.02, 7.96, 11.64], [4.2, 6.05, 11.67], [1.41, 7.88, 13.53], [-8.48, 9.97, 13.62], [2.83, 5.96, 13.62], [1.41, 4.05, 13.71], [-7.07, 13.9, 15.53], [-0.0, 7.98, 15.62], [0.0, 3.97, 15.62], [-7.07, 10.07, 15.71], [1.41, 3.89, 17.54], [2.83, 5.98, 17.63], [-8.48, 9.99, 17.63], [-9.9, 8.08, 17.72], [-7.08, 9.91, 19.54], [0.04, 3.99, 19.65], [-0.0, 7.97, 19.62], [4.24, 6.11, 19.76], [1.44, 7.92, 21.53], [-8.45, 10.07, 21.67], [2.89, 6.07, 21.72], [1.49, 4.17, 21.73], [-7.01, 14.03, 23.69], [-10.89, 8.3, 23.62], [0.18, 4.24, 23.68], [-6.8, 10.06, 23.59], [-1.48, 5.84, 7.33], [-6.05, 7.99, 8.01], [-0.42, 3.91, 8.05], [-1.68, 2.04, 7.49], [-4.26, 3.85, 9.53], [-2.83, 5.94, 9.5], [2.82, 9.97, 9.55], [1.42, 8.04, 9.72], [-1.43, 1.86, 11.5], [-0.03, 11.98, 11.65], [-5.67, 7.96, 11.64], [-1.46, 6.05, 11.67], [-4.24, 7.88, 13.53], [2.83, 9.97, 13.62], [-2.83, 5.96, 13.62], [-4.24, 4.05, 13.71], [-1.41, 5.88, 15.53], [-5.66, 7.98, 15.62], [0.0, 11.99, 15.62], [-1.41, 2.05, 15.71], [-4.24, 3.89, 17.54], [-2.83, 5.98, 17.63], [2.83, 9.99, 17.63], [1.41, 8.08, 17.72], [-1.41, 1.92, 19.57], [0.05, 11.97, 19.67], [-5.71, 7.97, 19.57], [-1.42, 6.05, 19.79], [-4.27, 7.8, 21.42], [-2.77, 1.97, 21.7], [-2.88, 5.92, 21.67], [-4.27, 3.98, 21.85], [-1.66, 5.86, 23.75], [-0.07, 8.03, 23.51], [-0.16, 11.84, 23.69], [-1.26, 2.22, 23.8], [-0.34, 0.69, 35.87], [4.43, 6.74, 35.25], [3.03, 8.43, 34.49], [4.45, 6.75, 32.96], [3.04, 8.44, 32.19], [-0.42, 0.63, 31.43], [3.01, 8.41, 29.91], [-0.46, 0.61, 29.13], [4.31, 6.66, 28.36], [-0.5, 0.59, 26.9], [4.29, 6.69, 25.98], [2.89, 8.38, 25.53], [-0.85, 4.33, 35.87], [-1.74, 2.37, 35.25], [-3.14, 4.05, 34.49], [-1.72, 2.38, 32.96], [-3.13, 4.06, 32.19], [-0.94, 4.28, 31.43], [-3.14, 4.05, 29.91], [-0.96, 4.27, 29.12], [-1.85, 2.3, 28.38], [-0.98, 4.26, 26.88], [-1.87, 2.32, 25.98], [-3.27, 4.02, 25.5], [2.23, 6.52, 35.87], [1.34, 4.56, 35.25], [-0.05, 6.24, 34.49], [1.37, 4.56, 32.96], [-0.04, 6.25, 32.19], [2.15, 6.47, 31.43], [-0.06, 6.23, 29.9], [2.13, 6.43, 29.12], [1.23, 4.48, 28.36], [2.14, 6.41, 26.87], [1.21, 4.47, 25.96], [-0.08, 6.19, 25.56], [-4.45, 5.79, 35.87], [-5.34, 3.83, 35.25], [-6.74, 5.51, 34.49], [-5.32, 3.84, 32.96], [-6.73, 5.52, 32.19], [-4.54, 5.74, 31.43], [-6.73, 5.51, 29.91], [-4.53, 5.74, 29.14], [0.23, 11.8, 28.4], [-4.51, 5.78, 26.89], [-5.39, 3.84, 26.05], [-6.94, 5.51, 25.53], [-1.37, 7.98, 35.87], [-2.26, 6.01, 35.25], [-3.65, 7.7, 34.49], [-2.23, 6.02, 32.96], [-3.64, 7.71, 32.19], [-1.45, 7.93, 31.43], [-3.66, 7.72, 29.9], [-1.48, 7.92, 29.11], [-2.35, 5.96, 28.35], [-1.46, 7.93, 26.86], [-2.32, 5.97, 25.94], [-3.75, 7.67, 25.52], [1.72, 10.17, 35.87], [0.83, 8.2, 35.25], [-0.57, 9.89, 34.49], [0.85, 8.21, 32.96], [-0.55, 9.89, 32.19], [1.63, 10.11, 31.43], [-0.55, 9.87, 29.91], [1.63, 10.1, 29.14], [0.73, 8.14, 28.39], [1.65, 10.13, 26.9], [0.77, 8.15, 26.05], [-0.52, 9.89, 25.61], [-8.05, 7.25, 35.87], [-3.28, 13.31, 35.25], [-4.68, 14.99, 34.49], [-3.26, 13.32, 32.96], [-4.67, 15.0, 32.19], [-8.14, 7.2, 31.43], [-4.7, 14.97, 29.91], [-8.15, 7.21, 29.18], [-3.37, 13.25, 28.52], [-8.16, 7.17, 26.94], [-3.42, 13.22, 26.32], [-4.73, 14.84, 25.71], [-4.97, 9.44, 35.87], [-5.86, 7.47, 35.25], [-7.25, 9.16, 34.49], [-5.83, 7.48, 32.96], [-7.24, 9.16, 32.19], [-5.05, 9.38, 31.43], [-7.24, 9.17, 29.91], [-5.05, 9.43, 29.08], [-5.95, 7.43, 28.45], [-5.03, 9.43, 26.82], [-5.94, 7.46, 26.18], [-7.46, 9.04, 25.51], [-1.88, 11.62, 35.87], [-2.77, 9.66, 35.25], [-4.17, 11.35, 34.49], [-2.75, 9.67, 32.96], [-4.15, 11.35, 32.19], [-1.97, 11.57, 31.43], [-4.16, 11.34, 29.92], [-1.96, 11.55, 29.14], [-2.86, 9.61, 28.34], [-1.94, 11.56, 26.89], [-2.76, 9.64, 25.9], [-4.19, 11.34, 25.5], [-8.57, 10.9, 35.87], [-9.45, 8.93, 35.25], [0.46, 2.6, 34.49], [-9.43, 8.94, 32.96], [0.47, 2.6, 32.19], [-8.65, 10.84, 31.43], [0.45, 2.58, 29.9], [-8.67, 10.83, 29.1], [-9.57, 8.86, 28.41], [-8.68, 10.81, 26.84], [-9.6, 8.83, 26.09], [0.4, 2.49, 25.59], [-5.48, 13.08, 35.87], [-6.37, 11.12, 35.25], [-7.77, 12.8, 34.49], [-6.35, 11.13, 32.96], [-7.75, 12.81, 32.19], [-5.57, 13.03, 31.43], [-7.78, 12.79, 29.91], [-5.61, 12.99, 29.12], [-6.5, 11.05, 28.33], [-5.68, 12.95, 26.86], [-6.52, 11.06, 25.86], [-7.97, 12.74, 25.35]], "relaxed_positions_A": [[-7.13, 5.84, 7.33], [5.26, 7.99, 8.01], [-0.42, 11.93, 8.05], [-1.68, 10.06, 7.49], [-4.26, 11.87, 9.53], [-2.83, 13.96, 9.5], [-2.84, 9.97, 9.55], [-4.23, 8.04, 9.72], [-1.43, 9.88, 11.5], [-5.68, 11.98, 11.65], [-5.67, 15.98, 11.64], [-7.11, 6.05, 11.67], [-9.9, 7.88, 13.53], [-2.83, 9.97, 13.62], [-2.83, 13.98, 13.62], [-4.24, 12.07, 13.71], [-7.07, 5.88, 15.53], [-5.66, 16.0, 15.62], [-5.66, 11.99, 15.62], [-1.41, 10.07, 15.71], [-4.24, 11.91, 17.54], [-2.83, 14.0, 17.63], [-2.83, 9.99, 17.63], [-4.24, 8.08, 17.72], [-1.39, 9.9, 19.53], [-5.72, 12.0, 19.58], [5.64, 8.01, 19.6], [-7.07, 6.03, 19.71], [-9.89, 7.92, 21.47], [-2.96, 9.95, 21.5], [-2.93, 13.96, 21.54], [-4.3, 12.06, 21.65], [-7.1, 5.76, 23.32], [-5.54, 7.75, 23.54], [-5.59, 12.06, 23.65], [-1.77, 9.97, 23.72], [-7.13, 13.87, 7.33], [-0.39, 7.99, 8.01], [-6.08, 11.93, 8.05], [-7.33, 10.06, 7.49], [1.39, 3.85, 9.53], [2.83, 5.94, 9.5], [-8.5, 9.97, 9.55], [-9.89, 8.04, 9.72], [-7.09, 9.88, 11.5], [-0.03, 3.96, 11.65], [-0.02, 7.96, 11.64], [4.2, 6.05, 11.67], [1.41, 7.88, 13.53], [-8.48, 9.97, 13.62], [2.83, 5.96, 13.62], [1.41, 4.05, 13.71], [-7.07, 13.9, 15.53], [0.0, 7.98, 15.62], [0.0, 3.97, 15.62], [-7.07, 10.07, 15.71], [1.41, 3.89, 17.54], [2.83, 5.98, 17.63], [-8.48, 9.99, 17.63], [-9.9, 8.08, 17.72], [-7.1, 9.9, 19.55], [0.04, 3.99, 19.66], [0.0, 7.98, 19.63], [4.24, 6.1, 19.74], [1.45, 7.93, 21.53], [-8.47, 10.02, 21.69], [2.88, 6.04, 21.71], [1.48, 4.14, 21.73], [-7.04, 13.96, 23.67], [-10.99, 8.25, 23.68], [0.2, 4.25, 23.71], [-6.82, 10.0, 23.61], [-1.48, 5.84, 7.33], [-6.05, 7.99, 8.01], [-0.42, 3.91, 8.05], [-1.68, 2.04, 7.49], [-4.26, 3.85, 9.53], [-2.83, 5.94, 9.5], [2.82, 9.97, 9.55], [1.42, 8.04, 9.72], [-1.43, 1.86, 11.5], [-0.03, 11.98, 11.65], [-5.67, 7.96, 11.64], [-1.46, 6.05, 11.67], [-4.24, 7.88, 13.53], [2.83, 9.97, 13.62], [-2.83, 5.96, 13.62], [-4.24, 4.05, 13.71], [-1.41, 5.88, 15.53], [-5.66, 7.98, 15.62], [0.0, 11.99, 15.62], [-1.41, 2.05, 15.71], [-4.24, 3.89, 17.54], [-2.83, 5.98, 17.63], [2.83, 9.99, 17.63], [1.41, 8.08, 17.72], [-1.4, 1.91, 19.55], [0.05, 11.98, 19.68], [-5.71, 7.96, 19.58], [-1.41, 6.05, 19.76], [-4.24, 7.81, 21.41], [-2.75, 1.99, 21.69], [-2.85, 5.93, 21.67], [-4.25, 3.99, 21.84], [-1.6, 5.9, 23.73], [0.01, 8.05, 23.56], [-0.13, 11.84, 23.72], [-1.26, 2.24, 23.8], [-0.33, 0.71, 35.9], [4.44, 6.77, 35.28], [3.04, 8.45, 34.52], [4.46, 6.78, 32.99], [3.06, 8.46, 32.22], [-0.41, 0.66, 31.46], [3.0, 8.43, 29.92], [-0.47, 0.64, 29.16], [4.31, 6.68, 28.39], [-0.52, 0.61, 26.93], [4.3, 6.72, 25.97], [2.88, 8.39, 25.57], [-0.84, 4.36, 35.9], [-1.73, 2.39, 35.28], [-3.13, 4.08, 34.52], [-1.71, 2.4, 32.99], [-3.11, 4.08, 32.22], [-0.93, 4.3, 31.46], [-3.15, 4.07, 29.93], [-0.96, 4.29, 29.15], [-1.85, 2.33, 28.41], [-0.99, 4.27, 26.91], [-1.89, 2.34, 25.99], [-3.3, 4.03, 25.53], [2.24, 6.54, 35.9], [1.36, 4.58, 35.28], [-0.04, 6.26, 34.52], [1.38, 4.59, 32.99], [-0.03, 6.27, 32.22], [2.16, 6.49, 31.46], [-0.07, 6.25, 29.92], [2.13, 6.45, 29.15], [1.23, 4.5, 28.39], [2.14, 6.41, 26.89], [1.2, 4.46, 25.99], [-0.09, 6.19, 25.6], [-4.44, 5.81, 35.9], [-5.33, 3.85, 35.28], [-6.73, 5.54, 34.52], [-5.31, 3.86, 32.99], [-6.71, 5.54, 32.22], [-4.53, 5.76, 31.46], [-6.73, 5.53, 29.93], [-4.53, 5.77, 29.17], [0.22, 11.83, 28.44], [-4.52, 5.78, 26.91], [-5.4, 3.84, 26.1], [-6.92, 5.52, 25.57], [-1.36, 8.0, 35.9], [-2.24, 6.04, 35.28], [-3.64, 7.72, 34.52], [-2.22, 6.05, 32.99], [-3.63, 7.73, 32.22], [-1.44, 7.95, 31.46], [-3.66, 7.74, 29.92], [-1.48, 7.94, 29.14], [-2.36, 5.98, 28.38], [-1.46, 7.92, 26.9], [-2.33, 5.97, 25.95], [-3.77, 7.68, 25.53], [1.73, 10.19, 35.9], [0.84, 8.23, 35.28], [-0.56, 9.91, 34.52], [0.86, 8.23, 32.99], [-0.54, 9.92, 32.22], [1.65, 10.14, 31.46], [-0.58, 9.89, 29.92], [1.62, 10.12, 29.17], [0.74, 8.16, 28.43], [1.64, 10.14, 26.94], [0.77, 8.15, 26.1], [-0.53, 9.89, 25.66], [-8.04, 7.27, 35.9], [-3.27, 13.33, 35.28], [-4.67, 15.02, 34.52], [-3.25, 13.34, 32.99], [-4.66, 15.02, 32.22], [-8.12, 7.22, 31.46], [-4.72, 15.0, 29.93], [-8.15, 7.22, 29.19], [-3.38, 13.27, 28.52], [-8.15, 7.17, 26.96], [-3.41, 13.21, 26.3], [-4.73, 14.85, 25.77], [-4.96, 9.46, 35.9], [-5.84, 7.5, 35.28], [-7.24, 9.18, 34.52], [-5.82, 7.51, 32.99], [-7.23, 9.19, 32.22], [-5.04, 9.41, 31.46], [-7.24, 9.19, 29.92], [-5.05, 9.44, 29.12], [-5.95, 7.45, 28.46], [-5.03, 9.44, 26.85], [-5.94, 7.46, 26.18], [-7.46, 9.06, 25.58], [-1.87, 11.65, 35.9], [-2.76, 9.68, 35.28], [-4.16, 11.37, 34.52], [-2.73, 9.69, 32.99], [-4.14, 11.38, 32.22], [-1.95, 11.59, 31.46], [-4.17, 11.37, 29.94], [-1.97, 11.58, 29.17], [-2.85, 9.63, 28.36], [-1.95, 11.57, 26.92], [-2.75, 9.62, 25.93], [-4.21, 11.33, 25.53], [-8.55, 10.92, 35.9], [-9.44, 8.95, 35.28], [0.47, 2.62, 34.52], [-9.42, 8.96, 32.99], [0.49, 2.62, 32.22], [-8.64, 10.87, 31.46], [0.44, 2.61, 29.92], [-8.67, 10.85, 29.13], [-9.57, 8.88, 28.44], [-8.69, 10.81, 26.87], [-9.63, 8.82, 26.12], [0.37, 2.49, 25.61], [-5.47, 13.11, 35.9], [-6.36, 11.14, 35.28], [-7.75, 12.83, 34.52], [-6.33, 11.15, 32.99], [-7.74, 12.83, 32.22], [-5.55, 13.05, 31.46], [-7.79, 12.8, 29.93], [-5.62, 13.03, 29.14], [-6.49, 11.06, 28.37], [-5.68, 12.95, 26.89], [-6.53, 11.06, 25.93], [-7.97, 12.75, 25.4]], "largest_force_eV_per_A": 0.049}, "run_times": ["structure search with the learned potential PET-MAD and D3 (240 atoms): 617 s on 16 vCPUs (AMD EPYC).", "r²SCAN+rVV10 potentials and edges of a bulk crystal in our DFT code (4 atoms): 5 s on 16 vCPUs (AMD EPYC).", "HSE06 band edges of a bulk crystal in our DFT code (4 atoms): 7 s on 16 vCPUs (AMD EPYC).", "r²SCAN+rVV10 relaxation of a slab in our DFT code, 3 runs (108 to 240 atoms): 114 to 717 s each on 16 vCPUs (Intel Xeon).", "r²SCAN+rVV10 single point of a slab in our DFT code, 3 runs (108 to 240 atoms): 90 to 678 s each on 16 vCPUs (Intel Xeon)."]}